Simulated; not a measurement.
{"formula": "Ba2LaGaTe5", "space_group": "P-1", "property": "Bader charges", "method": {"name": "r²SCAN+rVV10, with Bader's analysis of the density", "program": "our DFT code", "known_error": "In our tests on over 100 crystals, our DFT code's and VASP's mean charges of an element differed by 0.01 e in the median, and by about 0.3 e at most, in perchlorates, where our DFT code's match a calculation with all the electrons."}, "notes": ["Sites are numbered by element in the order of the structure's list, and are given only where an element's atoms differ by 0.05 e or more.", "A Bader charge is not an oxidation state: in a salt it's usually smaller, and in an alloy it also counts how the atoms share the space.", "Our own script averages the atoms' charges, and gives any maximum of the density on a bond between two like atoms of a non-metal or metalloid to those atoms.", "The values leave out spin–orbit coupling.", "The remaining notes are on the crystal's structure and ground state.", "The gap in r²SCAN+rVV10 is typically 20 to 30% too narrow, by our tests.", "With spin–orbit coupling a gap in r²SCAN+rVV10 is usually too narrow, so it needn't be nearer the real one than the gap without."], "values": {"mean_charges_e": {"Ba": 1.43, "La": 1.73, "Ga": 0.65, "Te": -1.05}, "charges_of_unlike_sites_e": {"Te1": -0.94, "Te2": -1.23, "Te3": -1.07, "Te4": -1.0, "Te5": -1.0}, "mean_basin_volumes_Å3": {"Ba": 29.0, "La": 23.6, "Ga": 16.9, "Te": 46.3}}, "structure": {"cell": {"a": 7.819, "b": 9.423, "c": 10.204, "alpha": 103.68, "beta": 102.74, "gamma": 107.65}, "sites": [["Ba", "2i", 0.1405, 0.4815, 0.2995], ["Ba", "2i", 0.1528, 0.9893, 0.2916], ["La", "2i", 0.4986, 0.236, 0.9965], ["Ga", "2i", 0.3053, 0.372, 0.6877], ["Te", "2i", 0.0169, 0.7623, 0.509], ["Te", "2i", 0.1848, 0.9034, 0.9384], ["Te", "2i", 0.1922, 0.4036, 0.9231], ["Te", "2i", 0.4816, 0.6521, 0.676], ["Te", "2i", 0.486, 0.1771, 0.6695]], "relaxed_in": "r²SCAN+rVV10", "starting_structure": "a guess, made by putting other elements into a known structure and scaling its cell"}, "ground_state": {"method": "r²SCAN+rVV10", "program": "our DFT code", "energy_above_hull_meV_per_atom": 9, "magnetic_order": "none"}, "run_times": {"this_property": ["Our DFT code, r²SCAN+rVV10 single point with Bader charges (18 atoms, 72 k-points): 30 s on 16 vCPUs (AMD EPYC)."]}}